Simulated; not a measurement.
{"formula": "BeSnN2", "space_group": "Pna2_1", "property": "dielectric response", "method": {"name": "r²SCAN perturbation theory, at 0 K", "program": "dft", "known_error": "In our tests against measurements, in r²SCAN, electronic permittivities of main-group and closed-shell compounds were typically 4% too high (65 crystals), and static ones under 20 were 4% off (85, mostly measured at room temperature)."}, "notes": ["The indices and the reflectance, at normal incidence, hold well below the gap and above the vibrations, and the polarisability is by Clausius and Mossotti's relation. A single permittivity is a mean over directions, and the single index and the reflectance follow from the mean electronic permittivity. The principal indices are listed lowest first, and the birefringence is their spread.", "Tensors have x along a and y in the plane of a and b, and a Born tensor is that of the atom at its site's listed position, with a row for each direction of the field. An element's sites are numbered in the structure's order.", "The listed frequencies are harmonic, at Γ and transverse, with each degenerate set given once. Stability away from Γ wasn't calculated.", "The static permittivity is for a cell that keeps its shape, so it leaves out any part from a piezoelectric strain.", "The values leave out spin–orbit coupling.", "The remaining notes are on the crystal's structure and ground state.", "The gap in r²SCAN is typically 20 to 30% too narrow, by our tests."], "caution": "Some of these results are doubtful; see the notes after them.", "values": {"static_permittivity": 11.5, "electronic_permittivity": 6.05, "ionic_permittivity": 5.49, "refractive_index": 2.46, "principal_refractive_indices": [2.428, 2.45, 2.498], "birefringence": 0.069, "reflectance_below_the_gap": 0.178, "electronic_polarisability_Å3_per_formula_unit": 6.55, "static_permittivity_tensor": [[11.5, 0, 0], [0, 10.7, 0], [0, 0, 12.4]], "electronic_permittivity_tensor": [[5.9, 0, 0], [0, 6.0, 0], [0, 0, 6.24]], "born_charges_e": [{"site": "Be", "mean": 1.8, "tensor": [[1.77, 0.27, -0.14], [-0.22, 1.81, -0.35], [0.16, 0.33, 1.81]]}, {"site": "Sn", "mean": 3.41, "tensor": [[3.39, -0.45, 0.03], [0.14, 3.19, 0.34], [-0.23, -0.34, 3.65]]}, {"site": "N1", "mean": -2.6, "tensor": [[-2.56, -0.01, -0.09], [0.16, -2.51, -0.11], [-0.13, -0.16, -2.73]]}, {"site": "N2", "mean": -2.61, "tensor": [[-2.61, 0.19, -0.04], [-0.02, -2.49, -0.06], [-0.06, -0.06, -2.73]]}], "infrared_active_frequencies_cm-1": [118, 134, 176, 194, 198, 204, 358, 361, 382, 393, 446, 493, 534, 535, 545, 556, 560, 579, 586, 590, 611, 612, 623, 627, 627, 641, 649, 660, 672, 686, 690, 727, 747], "permittivity_that_each_adds": [0.01, 0.02, 0.03, 0.0, 0.04, 0.01, 0.6, 0.9, 0.0, 0.62, 0.02, 0.0, 0.6, 0.03, 0.01, 0.05, 0.02, 0.02, 0.0, 0.02, 0.08, 0.07, 0.07, 0.02, 0.11, 0.0, 0.41, 0.55, 0.36, 0.12, 0.71, 0.0, 0.02], "other_optical_frequencies_cm-1": [132, 138, 227, 403, 432, 545, 569, 600, 606, 648, 681, 713], "highest_polar_longitudinal_frequency_cm-1": 831}, "structure": {"cell": {"a": 5.502, "b": 6.236, "c": 5.101}, "sites": [["Be", "4a", 0.0747, 0.1244, 0], ["Sn", "4a", 0.1036, 0.6223, 0.0032], ["N", "4a", 0.0527, 0.1014, 0.6532], ["N", "4a", 0.1032, 0.6472, 0.5959]], "relaxed_in": "r²SCAN", "starting_structure": "a guess, made by putting other elements into another crystal's structure, and relaxing or resizing it with learned potentials"}, "ground_state": {"method": "r²SCAN", "program": "dft", "energy_above_hull_meV_per_atom": 57, "magnetic_order": "none"}, "notes_on_the_results": {"notes": ["The k-mesh may be coarse for the vibrations. It wasn't refined further, since a small error in their forces would change the static permittivity by under 4%.", "Of the 5.49 that the ions add to the mean permittivity, 0.90 comes from the vibration at 361 cm⁻¹ (kinetic energy 55% N, 24% Be and 21% Sn), 0.71 from that at 690 cm⁻¹ (59% Be and 41% N) and 0.62 from that at 393 cm⁻¹ (60% N, 22% Sn and 18% Be). The lowest vibration that adds 0.1 or more is at 358 cm⁻¹ (54% N, 27% Be and 20% Sn), and adds 0.60. The polar vibrations' mean frequency, weighted by what each adds and taken over inverse squares, is 474 cm⁻¹. That leaves out those under 204 cm⁻¹, which together add only 0.10.", "The lowest optical vibration's kinetic energy is 92% Sn, and the highest one's 51% Be and 48% N."]}, "run_times": {"this_property": ["r²SCAN DFPT Γ-point phonons, permittivity and Born charges with their ground state (16 atoms, 96 k-points, further k-points of its own for the field's response): 50 s on 16 vCPUs (AMD EPYC)."]}}